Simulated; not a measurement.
{"formula": "Ni5B2P", "space_group": "I4/mcm", "property": "orbital make-up of the electronic states", "method": {"name": "r²SCAN, with Löwdin's projections of the states", "program": "our DFT code", "known_error": "In our tests on 61 crystals, our DFT code and VASP agreed within 0.05 eV on a centre and 1 point on a share nine times in ten, but another choice of orbitals often changes a share by 10 to 60% of itself, and typically moves a centre by 0.1 eV, or by 0.3 for an early metal's d and 0.7 for a metal's p."}, "notes": ["Our DFT code projects the states on free atoms' orbitals, made orthogonal by Löwdin's method, and our own script averages over energy, so counts and shares are approximate.", "A shell's centre is the mean energy of the middle 80% of its filled states, over all its element's atoms, and its marks are the means around their 10% and 90% points. Its count includes its share of the bonds, so a formally empty shell has one too.", "Energies are from the Fermi level, and states are counted down to −12 eV, or −17 for B 2p and P 3p. A shell may have gaps between its marks, so its centre is a mean and needn't be a level. Weight in a distant band can pull a mark far out, and the centre too.", "Densities of states are of both spins, and are converged to about 5%, except beside narrow peaks and in dips. Those at the Fermi level are averaged over about 0.1 eV, so beside a steep edge they take in its tail.", "The rest of the states lies in shells that aren't named, such as most elements' outer s, or in no orbital, as between the atoms. Most metals' empty p shells aren't projected on, so their neighbours' counts and shares take in part of that weight."], "values": {"filled_shells": {"Ni 3d": {"electrons_per_atom": 8.8, "centre_eV": -2.59, "lower_mark_eV": -5.1, "upper_mark_eV": -1.0}, "B 2p": {"electrons_per_atom": 2.8, "centre_eV": -5.39, "lower_mark_eV": -9.3, "upper_mark_eV": -1.9}, "P 3p": {"electrons_per_atom": 3.8, "centre_eV": -6.12, "lower_mark_eV": -8.2, "upper_mark_eV": -2.5}}, "states_at_the_fermi_level_per_eV_per_atom": 0.44, "mean_states_per_eV_per_atom_in_ranges_from_the_fermi_level": {"−1.5 to 0 eV": 0.95, "−0.3 to 0 eV": 0.48, "0 to 0.3 eV": 0.46, "0 to 1.5 eV": 0.34}, "shares_at_the_fermi_level_percent": {"Ni 3d": 70, "B 2p": 15, "P 3p": 7, "the rest": 8}, "states_at_the_fermi_level_per_eV_per_atom_of_its_element": {"Ni 3d": 0.49, "B 2p": 0.26, "P 3p": 0.24}}, "structure": {"cell": {"a": 5.361, "c": 10.249}, "sites": [["Ni", "4c", 0, 0, 0], ["Ni", "16l", 0.1728, 0.6728, 0.1405], ["B", "8h", 0.3797, 0.8797, 0], ["P", "4a", 0, 0, 0.25]], "relaxed_in": "r²SCAN", "starting_structure": "a guess, made by putting other elements into another crystal's structure, and relaxing or resizing it with learned potentials"}, "ground_state": {"method": "r²SCAN", "program": "our DFT code", "energy_above_hull_meV_per_atom": 32, "magnetic_order": "none"}, "notes_on_the_results": {"notes": ["Within 1.5 eV of the Fermi level the density of states, per eV and atom and averaged over about 0.1 eV, is highest (2.12) at the lower end of that range. Within 1.5 eV of the Fermi level it is lowest (0.24) at +1.00 eV."]}, "run_times": {"this_property": ["Our DFT code, r²SCAN single point with density of states (16 atoms, 8×8×8 k-mesh, 14×14×14 k-mesh for the density of states): 19 s on 16 vCPUs (AMD EPYC)."]}}